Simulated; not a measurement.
{"formula": "CuPSe", "space_group": "Pnma", "property": "orbital make-up of the electronic states", "method": {"name": "r²SCAN, with Löwdin's projections of the states", "program": "our DFT code", "known_error": "In our tests on 61 crystals, our DFT code and VASP agreed within 0.05 eV on a centre and 1 point on a share nine times in ten, but another choice of orbitals often changes a share by 10 to 60% of itself, and typically moves a centre by 0.1 eV, or by 0.3 for an early metal's d and 0.7 for a metal's p."}, "notes": ["Our DFT code projects the states on free atoms' orbitals, made orthogonal by Löwdin's method, and our own script averages over energy, so counts and shares are approximate.", "A shell's centre is the mean energy of the middle 80% of its filled states, over all its element's atoms, and its marks are the means around their 10% and 90% points. Its count includes its share of the bonds, so a formally empty shell has one too.", "Energies are from the Fermi level, and states are counted down to −12 eV, or −17 for P 3p and Se 4p. A shell may have gaps between its marks, so its centre is a mean and needn't be a level. Weight in a distant band can pull a mark far out, and the centre too.", "Densities of states are of both spins, and are converged to about 5%, except beside narrow peaks and in dips. Those at the Fermi level are averaged over about 0.1 eV, so beside a steep edge they take in its tail.", "The rest of the states lies in shells that aren't named, such as most elements' outer s, or in no orbital, as between the atoms. Most metals' empty p shells aren't projected on, so their neighbours' counts and shares take in part of that weight.", "These states are calculated without spin–orbit coupling, which would split Se 4p.", "The remaining notes are on the crystal's structure and ground state.", "r²SCAN puts Cu's and Ag's filled d levels too high, so such a compound's gap is typically 0.6 to 1.1 eV too narrow, and can close."], "values": {"filled_shells": {"Cu 3d": {"electrons_per_atom": 9.7, "centre_eV": -2.75, "lower_mark_eV": -4.3, "upper_mark_eV": -1.5}, "P 3p": {"electrons_per_atom": 3.3, "centre_eV": null, "lower_mark_eV": null, "upper_mark_eV": -1.5}, "Se 4p": {"electrons_per_atom": 4.6, "centre_eV": -4.05, "lower_mark_eV": -6.8, "upper_mark_eV": -1.0}}, "states_at_the_fermi_level_per_eV_per_atom": 0.18, "mean_states_per_eV_per_atom_in_ranges_from_the_fermi_level": {"−1.5 to 0 eV": 0.52, "−0.3 to 0 eV": 0.19, "0 to 0.3 eV": 0.15, "0 to 1.5 eV": 0.12}, "shares_at_the_fermi_level_percent": {"P 3p": 39, "Se 4p": 28, "Cu 3d": 17, "the rest": 17}, "states_at_the_fermi_level_per_eV_per_atom_of_its_element": {"Cu 3d": 0.092, "P 3p": 0.21, "Se 4p": 0.15}}, "structure": {"cell": {"a": 11.522, "b": 3.723, "c": 5.409}, "sites": [["Cu", "4c", 0.1551, 0.25, 0.1081], ["P", "4c", 0.0109, 0.25, 0.3727], ["Se", "4c", 0.336, 0.25, 0.3277]], "relaxed_in": "r²SCAN", "starting_structure": "a guess, made by putting other elements into another crystal's structure, and relaxing or resizing it with learned potentials"}, "ground_state": {"method": "r²SCAN", "program": "our DFT code", "energy_above_hull_meV_per_atom": 6, "magnetic_order": "none"}, "notes_on_the_results": {"notes": ["Part of P 3p lies far down, among the s bands, which pull its lower mark down to −10.4 eV, and can pull its centre too, which comes out at −5.16 eV, so neither is given as a value.", "Within 1.5 eV of the Fermi level the density of states, per eV and atom and averaged over about 0.1 eV, is highest (0.83) at −1.30 eV. Within 1.5 eV of the Fermi level it is lowest (0.057) at +0.90 eV."]}, "run_times": {"this_property": ["Our DFT code, r²SCAN single point with density of states (12 atoms, 210 k-points, 1,296-point k-mesh for the density of states): 27 s on 16 vCPUs (AMD EPYC)."]}}